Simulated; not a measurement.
{"film": "amorphous In–Ga–Zn oxide (In:Ga:Zn = 3:1:1)", "defect": "one Cl in place of an O", "series": "Cl atoms in place of O in amorphous In–Ga–Zn oxide (In:Ga:Zn = 3:1:1), from site to site", "method": "Plane-wave PAW DFT in our DFT code, at the one k-point (¼, ¼, ¼) and at the film's own fixed lattice. r²SCAN found the structures, with the middle of a smooth cutoff at 330 eV in the searches and then at 540 eV. HSE06, DD-PBE0 and HISS are single points at those structures, at 510 eV. DD-PBE0 has 1/ε∞ = 0.26 of exact exchange, by the film's calculated ε∞, and HISS is a double range-separated hybrid. An even number of electrons was relaxed without spin, and then tested for a lower magnetic state in r²SCAN, but not in the hybrids. \"HSE06, relaxed\" is no single point, but has each structure converged again in HSE06. At each charge DFT relaxed starting structures about the site. Where a first round of those gave a form of the wanted sort, with an even number of electrons, a learned potential proposed more. The lowest form of that sort was taken, which needn't be the lowest in the cell. Where hops were searched, it then settled, step by step, into any lower minimum that it reaches with its charge kept, either over less than 0.2 eV or, if that minimum is no hop away, by a way no higher than its lowest hop. The film wasn't annealed about it. At +1 it's the ion Cl⁻ at the chosen O's site, or within 2.5 Å of it. At −1, r²SCAN searched for a form that traps two further electrons on metals, of which one lies within 4.2 Å of that site or of the ion. Where there is none, or the level (+1/−1) lies over the conduction edge, it's a shallow donor as far as this search shows, and any such trap is at most metastable. Its starts had the ion at or beside its site, so that form and level are for an ion that has had no time to diffuse away. Parting into a neutral vacancy and a distant ion is often lower, and is estimated apart, where both were calculated. That adds the vacancy's formation energy to that of the added ion that is its cell's lowest in r²SCAN, with no interaction or barrier. Charge 0 wasn't searched, since all three traps of one electron that we tested gave it to the band in a larger cell. A hop moves the defect by over 1.5 Å, or changes which anions are bonded to each other. It keeps its charge all the way, and in r²SCAN has a barrier back of at least 0.15 eV. Ways on which the charge leaves for a band weren't aimed at, and don't count. A move of under 2.5 Å counts only if the ion both loses a metal and gains one. Changing places with an O was hardly searched. A hop may only cross the void that it's in, and leaving that can take several times as much, so the lowest doesn't show how mobile it is. Its hops were aimed at places between the film's atoms. Most leave its own site vacant, though an O may move in. Those by way of a second vacancy, which may be far lower, weren't searched. A hop's barrier is r²SCAN's highest saddle over the start, with no zero-point energy or correction for images. Where it has several, those within 0.1 eV of that one were tested too, and some lower ones, as where its prefactor is large. Its rate adds the waiting time over any of them that lengthens the wait by a quarter or more in some method. An untested one may still be the slowest. A rate is along that one way, and counts no time in any minimum but the start. A hop's end may fall further. A single hop may be undone, so these aren't the activation energies of diffusion. Climbing-image nudged elastic bands (NEBs) ran towards the likeliest neighbouring minima. A saddle was sought at each hump, and any that converged was relaxed down both sides, until saddles, or NEBs with no hump, joined the two ends, or a few rounds had run. The lowest hops found are given, with each sort of end in turn. Rates are from harmonic transition-state theory with quantum modes and no thermal expansion, times Skodje and Truhlar's tunnelling factor for a parabolic barrier. A prefactor is one saddle's rate divided by exp(−barrier/kT), so it includes the zero-point energy, which the barrier leaves out. Every method's rate has r²SCAN's prefactor, in which any other mode within 15 cm⁻¹ of zero counts as 15. The modes are the whole cell's, at the lower cutoff. Structures and charges are r²SCAN's. A way that was still unjoined after a few rounds of NEBs was dropped, unless those put it under every joined hop, in which case more were run. In, Ga and Zn count as bonded to O, F or N within 2.65, 2.35 and 2.5 Å, and to Cl within 0.35 more. Two anions are bonded within 2.1 Å, or 2.3 with Cl. A metal's count of O leaves out an added O₂. Its bond to O is broken or made if it passes that length by 0.15 Å on both sides.", "film's_making": "The film is modelled by 8 cubic, periodic and stoichiometric cells of 168 atoms, with no surface and no hydrogen of their own. A learned potential cooled each from a melt, at 10 K/ps from 1,900 to 700 K, at no pressure. r²SCAN relaxed the cells to zero pressure, though a cube keeps a shear stress of about 1 GPa, and aged them: it put a vacancy (neutral, and +2) or a proton at each O, or a hydride beside each metal atom, relaxed, undid that and relaxed again, and kept any form that was over 0.04 eV lower with no O–O or metal–metal bond. A wider search can still find lower ones. A sputtered or ALD film isn't made so, and its structure may differ.", "known_errors": "At 14 sites of seven such defects in two compositions, r²SCAN's search was repeated with about twice the starts and paths. Two, of F and Cl in an O's place, found lower starts and hadn't ended. Of the others' 14 lowest barriers, eight stayed within 0.05 eV, and six fell, by 3 to 23%, so a lower hop is often missed. Converged again in cells four times as large, in r²SCAN at the lower cutoff, 13 barriers moved by 0.06 eV (root mean square; 4% of their mean), and one of them by about 20%. Another, which moves 26 atoms, didn't converge there. At the same structures, 94 r²SCAN barriers, none of them O₂'s, differed in VASP by 0.05 eV (root mean square; 4% of their mean), and the oxide ion's by 9%. Against the RPA at the same structures, 131 barriers of F, Cl, N₂ and the oxide ion differed by 8% in r²SCAN, 4% in HSE06, 5% in DD-PBE0 and 14% in HISS (root mean squares, over their mean of 1.3 eV). These defects' prefactors weren't tested, and nor was the harmonic approximation.", "lab_check": "We know of no measured barrier or rate that is surely this defect's, so these values are unchecked.", "cell": {"atoms": "In42 Ga14 Zn14 O98", "side_Å": 13.01, "film's_density_g/cm³": 6.27}, "site": "cell 4, site 144 (InZn3), an O that was chosen at random, apart from its cell's others", "charges": [{"charge": "+1", "start": {"it_is": "a chloride ion", "its_anions": [{"atom": "Cl", "its_metals_(and_how_many_O_each_has)": "Zn at 2.30 Å (3 O), In at 2.48 Å (4 O), Zn at 2.56 Å (4 O)", "Bader_charge_e": -0.63}]}, "search": "18 relaxations at neighbouring places, 8 NEBs and 5 saddles, some of which may be the same", "hops": [{"hop": "Cl moves to another place", "its_move_Å": 3.56, "its_metals": {"kept": "Zn", "lost": "InZn", "gained": "Zn"}, "from_its_site_at_the_start_and_the_end_Å": [0.4, 3.9], "an_O_ends_within_1_Å_of_where_it_was": false, "saddles_on_the_way": 1, "film's_change": {"furthest_move": "Cl by 3.56 Å", "move_over_0.5_Å": "1 Cl and 2 O", "bonds_broken": "1 In–O", "bonds_made": "1 In–O and 1 Zn–O"}, "saddle": {"its_unstable_mode_moves_most": "Cl", "its_anions": [{"atom": "Cl", "its_metals_(and_how_many_O_each_has)": "Zn at 2.33 Å (3 O), Zn at 2.55 Å (3 O)", "Bader_charge_e": -0.66}], "atoms_within_3.5_Å_of_the_moving_Cl_xyz": "Cl 0.00 0.00 0.00; Zn 0.73 -2.18 -0.38; Zn 2.34 0.32 -0.96; O -1.37 -2.25 -0.45; O 2.20 1.59 0.47; Ga 0.89 2.80 0.48; Ga -2.35 -1.63 0.95; O -0.89 2.75 1.10; O -2.56 0.04 1.86; O 2.55 -1.65 -1.05; O -0.86 1.61 -2.83", "imaginary_wavenumber_cm⁻¹": 87}, "end": {"it_is": "a chloride ion", "its_anions": [{"atom": "Cl", "its_metals_(and_how_many_O_each_has)": "Zn at 2.44 Å (3 O), Zn at 2.49 Å (4 O)", "Bader_charge_e": -0.7}]}, "end_over_the_start_eV": {"r²SCAN": 1.23, "HSE06": 1.23, "DD-PBE0": 1.23, "HISS": 1.25, "HSE06, relaxed": 1.2}, "barrier_eV": {"r²SCAN": 1.72, "HSE06": 1.74, "DD-PBE0": 1.75, "HISS": 1.83, "HSE06, relaxed": 1.72}, "barrier's_range_across_methods": {"eV": 0.11, "percent_of_their_mean": 6}, "zero-point_change_eV": 0.0, "rates": {"100 °C": {"prefactor_THz": 22.0, "log10_of_the_rate_per_second": {"r²SCAN": -9.9, "HSE06": -10.1, "DD-PBE0": -10.3, "HISS": -11.4, "HSE06, relaxed": -9.9}, "range_in_decades": 1.5}, "250 °C": {"prefactor_THz": 24.0, "log10_of_the_rate_per_second": {"r²SCAN": -3.2, "HSE06": -3.4, "DD-PBE0": -3.5, "HISS": -4.3, "HSE06, relaxed": -3.2}, "range_in_decades": 1.1}, "400 °C": {"prefactor_THz": 25.0, "log10_of_the_rate_per_second": {"r²SCAN": 0.5, "HSE06": 0.4, "DD-PBE0": 0.3, "HISS": -0.3, "HSE06, relaxed": 0.5}, "range_in_decades": 0.8}}}], "notes": ["r²SCAN's search also met a minimum 0.34 eV under the start, with the defect 3.1 Å away and 5 of the atoms moved by over 0.5 Å."]}], "note_on_the_runs": "A run of rough relaxations has up to four, with the time of all and the steps of the longest.", "run_times": ["rough r²SCAN relaxations of a search, in our DFT code, 5 runs (168 atoms): 626 to 878 s each on 4 vCPUs (AMD EPYC, Intel Xeon).", "rough r²SCAN bands, with their saddles and descents, in our DFT code, 8 runs (168 atoms): 118 to 2,731 s each on 4 vCPUs (AMD EPYC, Intel Xeon).", "r²SCAN saddle search and single point, in our DFT code (168 atoms): 320 s on 8 vCPUs (AMD EPYC).", "single points in HSE06, DD-PBE0, HISS, with the search for lower states, in our DFT code, 2 runs (168 atoms): 1,455 to 1,803 s each on 16 vCPUs (Intel Xeon).", "HSE06 saddle search and single point, in our DFT code (168 atoms): 1,829 s on 16 vCPUs (Intel Xeon).", "r²SCAN relaxation and single point, in our DFT code (168 atoms): 487 s on 8 vCPUs (Intel Xeon).", "HSE06 relaxation and single point, in our DFT code (168 atoms): 533 s on 16 vCPUs (AMD EPYC).", "the whole cell's rough r²SCAN force constants, by finite differences, in our DFT code, 2 runs (168 atoms): 216 to 220 s each on one H100."]}